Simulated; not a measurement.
{"material": "amorphous Sr₄₈Si₃₅Mg₁₇ oxide", "family": "silicate, aluminate and oxynitride glasses", "design": {"Al": 0, "Mg": 17, "Sr": 48, "La": 0, "Y": 0, "Sc": 0, "Ta": 0, "Ti": 0, "nitrogen": 0}, "nominal_atomic_percent": {"Sr": 20.43, "Si": 14.89, "Mg": 7.23, "O": 57.45}, "method": "One small cell of this glass, which a learned potential quenched from the melt. r²SCAN in the DFT code relaxed the atoms without spin, in a cell whose volume the potential had set, and HSE06 was run on the result. A gap lies between a cell's highest filled and lowest empty levels at Γ, so tail and defect states count. The formation energy is from the elements' crystals and O₂ and N₂ molecules, with no correction. The quench is many orders of magnitude faster than any real melt's, and the glass has no hydrogen or pores, so a deposited film may be denser or lighter. This composition may crystallise or unmix when it is really melted.", "check_against_measurements": "None of these values has been checked against measurements.", "atoms_in_the_cell": {"Mg": 6, "O": 47, "Si": 12, "Sr": 17}, "shows_crystalline_order": false, "formation_energy_ev_per_atom": -3.119, "r2scan_gap_ev": 4.02, "hse06_gap_ev": 5.024, "relaxation": {"converged": true, "steps": 7, "energy_change_ev": -0.088, "largest_force_left_ev_per_angstrom": 0.021}, "structure_from_the_learned_potential": {"cubic_cell_side_angstrom": 10.722, "positions_angstrom": {"Mg": [[7.199, 9.888, 6.323], [3.382, 6.624, 4.101], [8.827, 3.643, 2.22], [3.124, 5.064, 6.623], [1.239, 2.769, 7.043], [0.592, 7.931, 4.086]], "O": [[0.488, 7.875, 6.046], [5.993, 2.067, 1.596], [5.476, 2.444, 5.416], [6.25, 0.262, 7.682], [9.474, 6.352, 8.284], [2.377, 8.35, 3.484], [4.34, 5.15, 8.118], [3.455, 9.612, 1.312], [2.871, 2.765, 5.764], [8.419, 2.63, 0.519], [2.984, 6.964, 6.043], [7.508, 5.078, 2.18], [10.525, 6.121, 3.765], [2.005, 7.458, 8.45], [8.511, 7.624, 0.875], [2.287, 9.503, 6.982], [5.332, 5.991, 10.52], [1.375, 4.658, 7.178], [4.359, 10.024, 3.799], [4.342, 4.829, 4.991], [8.921, 2.287, 3.698], [0.025, 2.053, 5.622], [3.841, 2.809, 3.273], [8.461, 0.712, 5.807], [10.668, 9.008, 0.211], [6.737, 0.962, 10.02], [5.888, 9.214, 9.714], [6.939, 6.782, 8.238], [8.508, 8.792, 7.366], [1.128, 1.228, 0.037], [8.105, 6.527, 5.928], [10.644, 3.073, 8.997], [4.003, 3.759, 10.487], [0.075, 4.035, 2.126], [0.28, 6.527, 1.203], [10.08, 8.629, 2.75], [9.876, 0.532, 9.036], [5.179, 7.458, 3.642], [2.214, 5.474, 2.911], [1.914, 0.275, 2.984], [4.132, 0.409, 9.301], [8.526, 3.372, 6.201], [1.503, 1.169, 8.124], [7.879, 0.16, 1.47], [5.255, 8.939, 6.081], [6.923, 9.369, 4.254], [6.404, 3.951, 9.083]], "Si": [[9.122, 2.133, 5.321], [0.648, 5.505, 2.499], [5.38, 8.86, 4.475], [0.427, 1.56, 9.324], [2.948, 9.743, 2.867], [5.678, 0.011, 9.175], [10.078, 7.934, 1.265], [4.98, 4.654, 9.554], [4.168, 3.19, 4.817], [7.271, 1.501, 0.774], [8.295, 7.154, 7.442], [1.919, 7.918, 6.866]], "Sr": [[0.897, 5.431, 9.367], [1.445, 2.583, 3.644], [3.594, 1.585, 0.743], [8.015, 7.079, 3.514], [10.196, 5.332, 6.041], [2.042, 9.68, 9.76], [3.88, 0.553, 6.726], [4.742, 7.611, 8.104], [5.458, 8.18, 1.093], [8.193, 2.309, 8.502], [10.331, 0.286, 1.774], [5.164, 4.453, 1.973], [7.821, 5.58, 10.353], [6.645, 1.023, 3.719], [10.57, 10.321, 6.773], [8.433, 9.426, 9.802], [6.443, 4.674, 6.578]]}}, "structure_relaxed_by_dft": {"cubic_cell_side_angstrom": 10.722, "positions_angstrom": {"Mg": [[7.207, 9.872, 6.33], [3.365, 6.62, 4.112], [8.829, 3.628, 2.232], [3.119, 5.104, 6.653], [1.252, 2.772, 7.04], [0.589, 7.943, 4.092]], "O": [[0.494, 7.912, 6.049], [5.997, 2.048, 1.615], [5.463, 2.429, 5.39], [6.249, 0.232, 7.691], [9.48, 6.351, 8.26], [2.376, 8.353, 3.494], [4.359, 5.192, 8.133], [3.479, 9.588, 1.312], [2.857, 2.715, 5.742], [8.435, 2.566, 0.573], [2.984, 6.985, 6.057], [7.521, 5.064, 2.204], [10.514, 6.145, 3.763], [1.971, 7.449, 8.45], [8.508, 7.638, 0.875], [2.315, 9.499, 7.009], [5.371, 5.993, 10.546], [1.374, 4.66, 7.168], [4.383, 10.025, 3.776], [4.31, 4.804, 5.009], [8.935, 2.247, 3.685], [0.018, 2.061, 5.635], [3.82, 2.813, 3.262], [8.465, 0.7, 5.806], [10.658, 9.03, 0.216], [6.711, 1.011, 10.014], [5.898, 9.239, 9.752], [6.949, 6.821, 8.255], [8.532, 8.795, 7.362], [1.123, 1.225, 0.031], [8.101, 6.541, 5.929], [10.623, 3.064, 8.986], [4.077, 3.738, 10.467], [0.06, 4.048, 2.154], [0.253, 6.541, 1.203], [10.078, 8.644, 2.75], [9.871, 0.521, 9.046], [5.167, 7.46, 3.637], [2.203, 5.49, 2.898], [1.914, 0.257, 2.961], [4.123, 0.407, 9.301], [8.506, 3.365, 6.163], [1.487, 1.167, 8.128], [7.835, 0.106, 1.441], [5.254, 8.95, 6.078], [6.926, 9.346, 4.254], [6.449, 3.998, 9.069]], "Si": [[9.125, 2.118, 5.312], [0.635, 5.519, 2.505], [5.385, 8.856, 4.474], [0.413, 1.561, 9.325], [2.956, 9.733, 2.861], [5.676, 0.024, 9.186], [10.068, 7.956, 1.265], [5.018, 4.677, 9.549], [4.148, 3.165, 4.811], [7.257, 1.473, 0.784], [8.297, 7.163, 7.44], [1.915, 7.93, 6.876]], "Sr": [[0.861, 5.441, 9.329], [1.438, 2.564, 3.635], [3.586, 1.603, 0.731], [8.035, 7.06, 3.513], [10.189, 5.308, 6.026], [2.041, 9.666, 9.76], [3.866, 0.574, 6.748], [4.755, 7.653, 8.105], [5.508, 8.186, 1.116], [8.177, 2.3, 8.482], [10.283, 0.316, 1.751], [5.2, 4.426, 1.961], [7.872, 5.576, 10.357], [6.632, 1.004, 3.714], [10.586, 10.323, 6.777], [8.436, 9.424, 9.805], [6.43, 4.68, 6.556]]}}, "run_times": ["a learned potential's quench at 7 K/ps in LAMMPS, 4 melts to a run, 4 runs (399 to 402 atoms): 3,370 to 3,749 s each on 4 vCPUs (AMD EPYC).", "a learned potential's quench of 6 small cells in LAMMPS (80 atoms): 301 s on 4 vCPUs (AMD EPYC).", "r²SCAN relaxation, 6 runs (78 to 82 atoms): 27 to 113 s each on 16 vCPUs (Intel Xeon).", "r²SCAN single point, 6 runs (78 to 82 atoms): 10 to 18 s each on 16 vCPUs (Intel Xeon).", "HSE06 single point, 6 runs (78 to 82 atoms): 30 to 57 s each on 16 vCPUs (Intel Xeon)."]}